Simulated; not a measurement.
{"subject": "Diffusion of O along the Σ3 (112)[1-10] symmetric tilt boundary of Nb (bcc)", "series": ["Solutes and the host's own atoms diffusing along the Σ3 (112)[1-10] symmetric tilt boundary of Nb (bcc), in which the moving element changes", "Diffusion of O along grain boundaries of Nb (bcc), in which the boundary changes", "Diffusion of O along the Σ3 (112)[1-10] symmetric tilt boundary of metals, in which the host changes"], "method": "Plane-wave PAW r²SCAN, at a cutoff of 540 eV, with no spin–orbit coupling, zero-point energy, tunnelling or entropy. The periodic cell has 120 sites and one defect, 9.3 Å from its images. Its size is fixed, as are the atoms at its second boundary, 13.5 Å away. The perfect crystal's cell has 128 sites, and meshes that are about as dense. A learned potential proposed the defect's forms and the hops between them, some of several atoms at once, within about 4.5 Å of the boundary. An optimiser of ours then relaxed on r²SCAN's forces the forms that might be lowest, and the forms and saddles of the lowest routes, aiming at 0.03 eV/Å, on 5 k-points and with a Gaussian smearing of 0.25 eV. Those runs had no spin. Hops in which atoms pass from site to site in a ring round the cell were left out. Each relaxed hop was traced from end to end, in steps that move no atom by more than about 1 Å, so a short one may have no points but its ends and its top. No frequencies were calculated. Each energy is a single point on 25 k-points, with a search for lower electronic states, extrapolated from a smearing of 0.15 eV. There the program solves a few k-points and interpolates to the rest, and the search's trials take a coarser mesh. The other methods are such single points on r²SCAN's deciding structures, on 25 k-points, scaled to their own volume of Nb: PBEsol (510 eV, lengths × 0.99) and RPBE (510 eV, lengths × 1.0079). Lengths, charges and moments are r²SCAN's. A route is a chain of hops that carries O on without end, at least partly along the named direction, and its migration barrier is its highest point over that defect's lowest form. Each activation energy counts from the lowest state in its own cell, so where the boundary binds the mover it can have a higher one than the crystal and still carry more. An activation energy adds the cost of forming that defect from the lowest state of O in the same cell, with the host's atoms taken from or given to the perfect crystal. O was made to travel only as an interstitial.", "known_errors": "In random cases without a gap, a second search, twice as hard and on another potential, changed the easiest direction's value by 0.03 eV on average (2% of the mean value), and by over 0.1 eV in 4 of 32, and the other direction's by 0.02 eV on average (1% of the mean value), and by over 0.1 eV in 3 of 32. In tests, mostly of metals' grain boundaries, a new search in a cell of about twice the area changed the easiest direction's value by 0.15 eV on average (8% of the mean value), and by over 0.1 eV in 7 of 12, and the other direction's by 0.13 eV on average (6% of the mean value), and by over 0.1 eV in 3 of 11. One ordered boundary or interface at 0 K isn't a real one, which is more disordered and has many routes.", "lab_check": "This sort missed its lab check, of activation energies in metals. Differences between guests in one metal were off by 0.41 eV, or 148% of their measured size. Differences between metals' self-diffusion were off by 0.50 eV, or 54% of their measured size. Most guests' measurements are of the triple product, which includes segregation, and were compared with the route's top over the guest in the perfect crystal. The median of three of our higher-energy boundaries stood for a polycrystal. Each was taken in its easiest direction, though a real polycrystal needs the harder ones too.", "clean_boundary": {"method": "r²SCAN", "crystal": "bcc", "sigma": 3, "disorientation_deg": 60.0, "energy_J_m2": 0.239, "excess_volume_A": 0.03, "work_of_separation_J_m2": 4.81, "roomiest_hole_radius_A": 1.9, "roomiest_hole_radius_in_the_bulk_A": 1.85, "repeat_in_coincidence_cells": 1, "found_by": "A search of 4,471 trials on interatomic potentials, ranked by the learned PET-MAD, varied the grains' slide, the boundary's number of atoms and its repeat, at the crystal's composition. r²SCAN relaxed the lowest candidates, and this is the lowest of those that ended soundly, or the simplest that ties with it."}, "in_the_perfect_crystal": [{"defect": "O on a site", "searched": {"PET-MAD": {"starts": 5, "forms": 1}, "r²SCAN": {"forms": 1}}, "forms": [{"form": "A", "O": {"neighbours_A": {"Nb": [2.12, 2.16, 2.16, 2.16, 2.16]}, "next_atom_beyond_those_A": 3.7, "Voronoi_volume_A3": 13.8, "from_the_nearest_Nb_site_A": 1.62, "Bader_charge_e": -1.34}, "over_the_lowest_form_eV": {"r²SCAN": 0.0}}], "lowest_form_over_the_lowest_state_of_O_here_eV": {"r²SCAN": 2.05, "PBEsol": 1.99, "RPBE": 1.83}}, {"defect": "O as an interstitial", "searched": {"PET-MAD": {"starts": 18, "forms": 1, "paths": 10}, "r²SCAN": {"forms": 1, "paths": 1}}, "forms": [{"form": "A", "O": {"neighbours_A": {"Nb": [2.05, 2.05, 2.26, 2.26, 2.26, 2.27]}, "next_atom_beyond_those_A": 3.7, "Voronoi_volume_A3": 10.5, "Bader_charge_e": -1.39}, "over_the_lowest_form_eV": {"r²SCAN": 0.0}}], "lowest_form_over_the_lowest_state_of_O_here_eV": {"r²SCAN": 0.0, "PBEsol": 0.0, "RPBE": 0.0}, "main_hops": [{"hop": 1, "between_forms": ["A", "A"], "atoms_that_move_A": [["O", 1.65]], "O_at_the_top": {"neighbours_A": {"Nb": [2.04, 2.04, 2.04, 2.04]}, "next_atom_beyond_those_A": 3.05, "Voronoi_volume_A3": 11.6, "Bader_charge_e": -1.34}, "top_over_its_two_ends_eV": {"r²SCAN": [1.1, 1.1]}, "top_over_the_lowest_form_eV": {"r²SCAN": 1.1}}], "lowest_route_in_any_direction": {"hops_in_a_repeat": 2, "repeat_A": 3.3, "highest_hop": 1, "migration_barrier_eV": {"r²SCAN": 1.1, "PBEsol": 1.08, "RPBE": 0.93}}}], "at_the_boundary": [{"defect": "O on a site", "searched": {"PET-MAD": {"starts": 11, "forms": 2}, "r²SCAN": {"forms": 2}}, "forms": [{"form": "A", "O": {"height_A": 3.3, "neighbours_A": {"Nb": [2.12, 2.15, 2.17, 2.17, 2.17]}, "next_atom_beyond_those_A": 3.69, "Voronoi_volume_A3": 13.8, "from_the_nearest_Nb_site_A": 1.55, "Bader_charge_e": -1.34}, "over_the_lowest_form_eV": {"r²SCAN": 0.0}}], "lowest_form_over_the_lowest_state_of_O_here_eV": {"r²SCAN": 2.12, "PBEsol": 2.08, "RPBE": 1.88}}, {"defect": "O as an interstitial", "searched": {"PET-MAD": {"starts": 56, "forms": 11, "paths": 565}, "r²SCAN": {"forms": 11, "paths": 14, "further_tops_looked_at": 60}}, "forms": [{"form": "A", "O": {"height_A": 0.67, "neighbours_A": {"Nb": [2.1, 2.1, 2.18, 2.2, 2.25, 2.25]}, "next_atom_beyond_those_A": 3.54, "Voronoi_volume_A3": 10.4, "Bader_charge_e": -1.39}, "over_the_lowest_form_eV": {"r²SCAN": 0.0}}, {"form": "B", "O": {"height_A": 1.34, "neighbours_A": {"Nb": [2.06, 2.07, 2.2, 2.27, 2.27, 2.29]}, "next_atom_beyond_those_A": 3.52, "Voronoi_volume_A3": 10.5, "Bader_charge_e": -1.39}, "over_the_lowest_form_eV": {"r²SCAN": 0.25}}, {"form": "C", "O": {"height_A": 4.72, "neighbours_A": {"Nb": [2.05, 2.05, 2.25, 2.25, 2.26, 2.26]}, "next_atom_beyond_those_A": 3.67, "Voronoi_volume_A3": 10.4, "Bader_charge_e": -1.39}, "over_the_lowest_form_eV": {"r²SCAN": 0.33}}, {"form": "D", "O": {"height_A": 4.08, "neighbours_A": {"Nb": [2.04, 2.05, 2.24, 2.26, 2.27, 2.27]}, "next_atom_beyond_those_A": 3.66, "Voronoi_volume_A3": 10.4, "Bader_charge_e": -1.38}, "over_the_lowest_form_eV": {"r²SCAN": 0.43}}, {"form": "E", "O": {"height_A": 2.06, "neighbours_A": {"Nb": [2.06, 2.06, 2.2, 2.24, 2.26, 2.26]}, "next_atom_beyond_those_A": 3.67, "Voronoi_volume_A3": 10.3, "Bader_charge_e": -1.39}, "host_atoms_well_off_their_sites": 1, "over_the_lowest_form_eV": {"r²SCAN": 0.63}}], "lowest_form_over_the_lowest_state_of_O_here_eV": {"r²SCAN": 0.0, "PBEsol": 0.0, "RPBE": 0.0}, "main_hops": [{"hop": 1, "between_forms": ["A", "B"], "atoms_that_move_A": [["O", 1.65]], "O_at_the_top": {"height_A": 0.89, "neighbours_A": {"Nb": [2.05, 2.08, 2.09, 2.17]}, "next_atom_beyond_those_A": 2.65, "Voronoi_volume_A3": 11.4, "Bader_charge_e": -1.34}, "top_over_its_two_ends_eV": {"r²SCAN": [1.21, 0.97]}, "top_over_the_lowest_form_eV": {"r²SCAN": 1.21}}, {"hop": 2, "between_forms": ["D", "C"], "atoms_that_move_A": [["O", 1.65]], "O_at_the_top": {"height_A": 4.39, "neighbours_A": {"Nb": [2.03, 2.04, 2.04, 2.05]}, "next_atom_beyond_those_A": 3.01, "Voronoi_volume_A3": 11.5, "Bader_charge_e": -1.34}, "top_over_its_two_ends_eV": {"r²SCAN": [1.05, 1.15]}, "top_over_the_lowest_form_eV": {"r²SCAN": 1.48}}, {"hop": 3, "between_forms": ["C", "D"], "atoms_that_move_A": [["O", 2.28]], "O_at_the_top": {"height_A": 4.72, "neighbours_A": {"Nb": [2.03, 2.03, 2.04, 2.04]}, "next_atom_beyond_those_A": 3.02, "Voronoi_volume_A3": 11.5, "Bader_charge_e": -1.34}, "top_over_its_two_ends_eV": {"r²SCAN": [1.16, 1.06]}, "top_over_the_lowest_form_eV": {"r²SCAN": 1.49}}, {"hop": 4, "between_forms": ["E", "B"], "atoms_that_move_A": [["O", 1.89], ["Nb", 0.93], ["Nb", 0.91]], "O_at_the_top": {"height_A": 1.72, "neighbours_A": {"Nb": [2.03, 2.04, 2.05, 2.06]}, "next_atom_beyond_those_A": 2.95, "Voronoi_volume_A3": 11.6, "Bader_charge_e": -1.34}, "top_over_its_two_ends_eV": {"r²SCAN": [0.91, 1.29]}, "top_over_the_lowest_form_eV": {"r²SCAN": 1.54}}], "lowest_route_along_[1-10]": {"hops_in_a_repeat": 4, "repeat_A": {"[1-10]": 4.67, "[11-1]": 0.0}, "highest_hop": 4, "migration_barrier_eV": {"r²SCAN": 1.54, "PBEsol": 1.53, "RPBE": 1.33}}, "lowest_route_along_[11-1]": {"hops_in_a_repeat": 2, "repeat_A": {"[1-10]": 0.0, "[11-1]": 2.86}, "highest_hop": 3, "migration_barrier_eV": {"r²SCAN": 1.49, "PBEsol": 1.53, "RPBE": 1.31}}}], "result": {"in the perfect crystal": {"carried_in_r²SCAN_by": "O as an interstitial", "activation_energy_eV": {"r²SCAN": 1.1, "PBEsol": 1.08, "RPBE": 0.93}}, "along [1-10]": {"carried_in_r²SCAN_by": "O as an interstitial", "activation_energy_eV": {"r²SCAN": 1.54, "PBEsol": 1.53, "RPBE": 1.33}}, "along [11-1]": {"carried_in_r²SCAN_by": "O as an interstitial", "activation_energy_eV": {"r²SCAN": 1.49, "PBEsol": 1.53, "RPBE": 1.31}}, "segregation_energy_eV_negative_if_bound": {"r²SCAN": -0.23, "PBEsol": -0.29, "RPBE": -0.24}, "easiest_top_over_the_lowest_state_in_the_perfect_crystal_eV": {"r²SCAN": 1.26, "PBEsol": 1.24, "RPBE": 1.08}, "easiest_direction_less_the_perfect_crystal_eV": {"r²SCAN": 0.39, "PBEsol": 0.45, "RPBE": 0.39}, "agreement": "The methods agree on the sign. In r²SCAN, PBEsol and RPBE the activation energy is higher along the boundary. They span 0.06 eV, or 13% of the largest.", "with_the_segregation_energy_counted": {"about": "That difference plus the segregation energy is the change in the activation energy of the flux of O, while it's dilute and in equilibrium with the perfect crystal. A strongly bound one soon fills its sites, and then gains less.", "easiest_direction_less_the_perfect_crystal_eV": {"r²SCAN": 0.16, "PBEsol": 0.16, "RPBE": 0.15}, "agreement": "The methods agree on the sign. In r²SCAN, PBEsol and RPBE that flux has a higher activation energy along the boundary. They span 0.01 eV, or 6% of the largest."}, "log10_rates": {"about": "The common logarithm of (kT/h) exp(−E/kT), per second, with that activation energy as E. The prefactor is assumed, and entropies and correlation are left out, so it may be off by a few powers of ten.", "at_100_C": {"easiest direction": {"r²SCAN": -7.2, "PBEsol": -7.8, "RPBE": -4.8, "spread": 3.0}, "perfect crystal": {"r²SCAN": -2.0, "PBEsol": -1.7, "RPBE": 0.3, "spread": 2.3}}, "at_400_C": {"easiest direction": {"r²SCAN": 2.0, "PBEsol": 1.7, "RPBE": 3.3, "spread": 1.6}, "perfect crystal": {"r²SCAN": 4.9, "PBEsol": 5.1, "RPBE": 6.2, "spread": 1.3}}}}, "structures": {"of": "O as an interstitial, at the boundary, relaxed in r²SCAN", "cell_A": [[9.3435, 0.0, 0.0], [4.6718, 8.5826, 0.0], [0.0, 0.0, 27.026]], "boundary_at_z_A": 13.51, "symbols": "Nb Nb Nb Nb Nb Nb Nb Nb Nb Nb Nb Nb Nb Nb Nb Nb Nb Nb Nb Nb Nb Nb Nb Nb Nb Nb Nb Nb Nb Nb Nb Nb Nb Nb Nb Nb Nb Nb Nb Nb Nb Nb Nb Nb Nb Nb Nb Nb Nb Nb Nb Nb Nb Nb Nb Nb Nb Nb Nb Nb Nb Nb Nb Nb Nb Nb Nb Nb Nb Nb Nb Nb Nb Nb Nb Nb Nb Nb Nb Nb Nb Nb Nb Nb Nb Nb Nb Nb Nb Nb Nb Nb Nb Nb Nb Nb Nb Nb Nb Nb Nb Nb Nb Nb Nb Nb Nb Nb Nb Nb Nb Nb Nb Nb Nb Nb Nb Nb Nb Nb O", "lowest_form_A": [[0.0, 2.06, 0.68], [2.34, 0.63, 26.34], [4.67, 2.06, 0.68], [7.01, 0.63, 26.34], [4.67, 4.92, 0.68], [7.01, 3.49, 26.34], [4.67, 7.78, 0.68], [7.01, 6.35, 26.34], [9.34, 4.92, 0.68], [11.68, 3.49, 26.34], [9.34, 7.78, 0.68], [11.68, 6.35, 26.34], [2.34, 1.22, 2.06], [0.0, 0.28, 3.38], [2.34, 2.17, 4.72], [-0.0, 1.22, 6.06], [2.33, 0.26, 7.42], [-0.01, 2.17, 8.68], [2.32, 1.19, 10.1], [-0.01, 0.31, 11.46], [2.23, 2.19, 12.82], [-0.02, 0.61, 14.4], [2.33, 1.56, 15.62], [-0.02, 2.55, 16.93], [2.33, 0.64, 18.29], [-0.01, 1.62, 19.63], [2.33, 2.58, 20.97], [-0.0, 0.69, 22.31], [2.34, 1.68, 23.65], [0.0, 2.63, 24.97], [7.01, 1.22, 2.06], [4.67, 0.28, 3.38], [7.0, 2.17, 4.72], [4.67, 1.2, 6.07], [7.0, 0.26, 7.42], [4.66, 2.14, 8.78], [7.0, 1.19, 10.1], [4.66, 0.26, 11.46], [7.09, 2.19, 12.82], [4.66, 0.75, 14.2], [6.98, 1.56, 15.61], [4.66, 2.51, 16.91], [6.99, 0.64, 18.29], [4.66, 1.61, 19.61], [7.0, 2.58, 20.97], [4.67, 0.7, 22.31], [7.01, 1.68, 23.65], [4.67, 2.63, 24.97], [7.0, 4.09, 2.06], [4.67, 3.14, 3.37], [7.0, 5.04, 4.71], [4.67, 4.06, 6.06], [6.99, 3.13, 7.41], [4.66, 5.01, 8.77], [6.97, 4.08, 10.09], [4.66, 3.08, 11.45], [6.99, 5.08, 12.83], [4.66, 3.55, 14.17], [7.01, 4.43, 15.58], [4.66, 5.34, 16.91], [7.0, 3.5, 18.26], [4.66, 4.46, 19.59], [7.0, 5.44, 20.96], [4.67, 3.56, 22.3], [7.01, 4.54, 23.65], [4.67, 5.49, 24.96], [7.01, 6.95, 2.06], [4.67, 6.01, 3.38], [7.01, 7.89, 4.72], [4.67, 6.93, 6.08], [6.99, 6.0, 7.42], [4.66, 7.88, 8.76], [6.96, 6.93, 10.13], [4.66, 5.94, 11.47], [6.97, 7.92, 12.86], [4.66, 6.37, 14.24], [6.98, 7.28, 15.61], [4.66, 8.21, 16.99], [7.01, 6.36, 18.27], [4.66, 7.33, 19.6], [7.0, 8.3, 20.97], [4.67, 6.41, 22.3], [7.01, 7.4, 23.65], [4.67, 8.36, 24.97], [11.68, 4.09, 2.05], [9.34, 3.15, 3.37], [11.68, 5.04, 4.71], [9.34, 4.09, 6.03], [11.68, 3.13, 7.4], [9.33, 5.07, 8.71], [11.7, 4.08, 10.09], [9.33, 3.31, 11.18], [11.67, 5.08, 12.83], [9.33, 3.68, 14.25], [11.65, 4.42, 15.58], [9.33, 5.4, 16.92], [11.66, 3.5, 18.26], [9.34, 4.47, 19.62], [11.68, 5.44, 20.96], [9.34, 3.55, 22.31], [11.68, 4.54, 23.65], [9.34, 5.49, 24.97], [11.68, 6.95, 2.06], [9.34, 6.01, 3.37], [11.68, 7.89, 4.72], [9.34, 6.94, 6.07], [11.68, 6.0, 7.41], [9.33, 7.9, 8.79], [11.7, 6.93, 10.13], [9.33, 6.05, 11.44], [11.69, 7.92, 12.86], [9.33, 6.54, 14.22], [11.68, 7.28, 15.61], [9.33, 8.25, 16.94], [11.66, 6.36, 18.27], [9.34, 7.33, 19.63], [11.67, 8.3, 20.97], [9.34, 6.41, 22.31], [11.68, 7.4, 23.65], [9.34, 8.35, 24.97], [-0.01, 2.02, 12.85]], "top_of_the_easiest_route_A": [[0.0, 2.06, 0.68], [2.34, 0.63, 26.34], [4.67, 2.06, 0.68], [7.01, 0.63, 26.34], [4.67, 4.92, 0.68], [7.01, 3.49, 26.34], [4.67, 7.78, 0.68], [7.01, 6.35, 26.34], [9.34, 4.92, 0.68], [11.68, 3.49, 26.34], [9.34, 7.78, 0.68], [11.68, 6.35, 26.34], [2.33, 1.21, 2.06], [-0.01, 0.25, 3.36], [2.33, 2.12, 4.73], [-0.06, 1.18, 6.04], [2.21, 0.15, 7.31], [-0.02, 2.16, 8.8], [2.2, 1.26, 10.27], [-0.07, 0.25, 11.52], [2.31, 2.31, 12.94], [-0.02, 0.86, 14.25], [2.32, 1.69, 15.64], [-0.02, 2.63, 16.95], [2.32, 0.74, 18.28], [-0.01, 1.69, 19.62], [2.33, 2.64, 20.97], [-0.0, 0.74, 22.31], [2.34, 1.71, 23.65], [0.0, 2.65, 24.97], [7.01, 1.21, 2.05], [4.68, 0.26, 3.36], [7.01, 2.13, 4.71], [4.72, 1.18, 6.01], [7.01, 0.22, 7.42], [4.79, 2.27, 8.83], [7.0, 1.2, 10.16], [4.71, 0.24, 11.54], [6.99, 2.28, 12.88], [4.66, 0.84, 14.24], [6.99, 1.68, 15.62], [4.66, 2.63, 16.93], [6.99, 0.73, 18.28], [4.66, 1.69, 19.62], [7.0, 2.64, 20.97], [4.67, 0.74, 22.31], [7.01, 1.71, 23.65], [4.67, 2.65, 24.97], [7.01, 4.07, 2.06], [4.67, 3.11, 3.37], [7.0, 4.99, 4.72], [4.68, 4.02, 6.08], [7.05, 3.13, 7.42], [4.69, 5.06, 8.78], [7.0, 4.07, 10.17], [4.67, 3.11, 11.5], [6.99, 5.16, 12.87], [4.66, 3.71, 14.24], [6.99, 4.55, 15.61], [4.66, 5.49, 16.93], [6.99, 3.6, 18.28], [4.66, 4.55, 19.62], [7.0, 5.5, 20.97], [4.67, 3.6, 22.31], [7.01, 4.57, 23.65], [4.68, 5.52, 24.97], [7.0, 6.92, 2.06], [4.66, 5.96, 3.37], [6.99, 7.83, 4.66], [4.66, 6.88, 6.05], [7.0, 5.95, 7.43], [4.66, 7.85, 8.78], [6.98, 6.87, 10.17], [4.66, 5.97, 11.48], [6.99, 8.01, 12.86], [4.66, 6.58, 14.23], [6.99, 7.41, 15.6], [4.66, 8.35, 16.94], [6.99, 6.46, 18.27], [4.66, 7.41, 19.62], [7.0, 8.37, 20.97], [4.67, 6.46, 22.31], [7.01, 7.44, 23.65], [4.68, 8.38, 24.97], [11.68, 4.07, 2.06], [9.35, 3.11, 3.37], [11.68, 4.98, 4.72], [9.35, 4.04, 6.08], [11.65, 3.13, 7.42], [9.36, 4.95, 8.8], [11.67, 4.05, 10.16], [9.32, 3.13, 11.51], [11.66, 5.15, 12.88], [9.32, 3.72, 14.26], [11.66, 4.55, 15.61], [9.32, 5.49, 16.93], [11.66, 3.6, 18.28], [9.33, 4.56, 19.62], [11.67, 5.5, 20.97], [9.34, 3.61, 22.31], [11.68, 4.58, 23.65], [9.34, 5.51, 24.97], [11.68, 6.92, 2.05], [9.35, 5.97, 3.38], [11.67, 7.84, 4.71], [9.35, 6.89, 6.06], [11.68, 5.93, 7.41], [9.47, 7.74, 8.76], [11.72, 6.86, 10.16], [9.34, 5.98, 11.46], [11.67, 7.99, 12.87], [9.32, 6.57, 14.23], [11.66, 7.4, 15.62], [9.33, 8.34, 16.93], [11.66, 6.46, 18.28], [9.33, 7.42, 19.62], [11.67, 8.36, 20.97], [9.34, 6.47, 22.31], [11.68, 7.43, 23.65], [9.35, 8.38, 24.97], [3.47, 0.71, 8.79]]}, "run_times": ["search for forms and paths on the learned potential PET-MAD, 20 runs (120 to 129 atoms): 2 to 1,936 s each on 8 vCPUs (AMD EPYC, Intel Xeon).", "search for forms and paths on the learned potential PET-MAD (121 atoms): 4,623 s on 16 vCPUs (AMD EPYC).", "force constants on the learned potential PET-MAD, from which DFT's optimiser starts, 14 runs (120 to 121 atoms): 27 to 102 s each on 8 vCPUs (AMD EPYC, Intel Xeon).", "r²SCAN relaxations of forms, paths and saddles in the DFT code, 17 runs (120 to 121 atoms): 14 to 213 s each on one H100.", "r²SCAN single point, with a search for lower electronic states, in the DFT code, 14 runs (120 to 129 atoms): 37 to 62 s each on one H100.", "PBEsol stresses of the perfect crystal, for its lattice, in the DFT code (1 atoms): 9 s on 16 vCPUs (AMD EPYC).", "PBEsol single point, with a search for lower electronic states, in the DFT code, 10 runs (120 to 129 atoms): 16 to 28 s each on one H100.", "RPBE stresses of the perfect crystal, for its lattice, in the DFT code (1 atoms): 7 s on 16 vCPUs (AMD EPYC).", "RPBE single point, with a search for lower electronic states, in the DFT code, 10 runs (120 to 129 atoms): 19 to 28 s each on one H100.", "r²SCAN relaxations of forms, paths and saddles in the DFT code, 2 runs (128 to 129 atoms): 313 to 500 s each on 8 vCPUs (AMD EPYC, AMD EPYC 9755).", "r²SCAN single point, with a search for lower electronic states, in the DFT code (128 atoms): 755 s on 16 vCPUs (AMD EPYC 9755).", "r²SCAN relaxations of forms, paths and saddles in the DFT code, in which at least one calculation stopped for want of memory: 556 s on 8 vCPUs (AMD EPYC 9755).", "r²SCAN relaxations of forms, paths and saddles in the DFT code (129 atoms): 552 s on 16 vCPUs (AMD EPYC 9755)."]}